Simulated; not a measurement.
{"series": "Paramagnetic pairs with N on a site of O in rutile SnO₂, at the charge 0", "what_changes": "its partner (a small v is a vacancy)", "about": "These values are gathered from the members' own records, and the series may have further members that aren't given here. A pair of members is compared in the methods that have both. The methods disagree on it if two put it in opposite orders, each by more than any stated margin, and it's otherwise too close to tell if one is within that margin. Signs are counted likewise. A percentage is null where the mean size is within the margin. Agreement between methods doesn't show that they're right.", "quantities": [{"quantity": "the principal hyperfine coupling of ¹⁷O, for the shell and along the axis where it's largest in HSE06, in MHz", "methods_and_checks": ["These are calculated by DFT in VASP, in HSE06, a dielectric-dependent PBE0, r²SCAN and PBEsol, all at HSE06's static structure, with no spin–orbit coupling. Even in the hybrids, a small isotropic part can be off by tens of per cent or more for that reason, as each record's tests on radicals show. Each cell has one k-point. For the same spin density a coupling goes as 1/S. Against measured couplings, HSE06's median error in size was 7% for nuclei other than transition-metal guests' own, which passed our check, and 39% for those, which missed it: d³ and d⁵ ions were too small, and the d⁷ and d⁸ ions of Co, Ni and Cu too large."], "members": [{"member": "N_O, S = 1", "HSE06": -5.17, "DD-PBE0": -5.16, "r²SCAN": -6.29, "PBEsol": -5.98}, {"member": "Zn_Sn, S = 1/2", "HSE06": -118.0, "DD-PBE0": -118.0, "r²SCAN": -131.0, "PBEsol": -105.0}], "agreement": {"margin": 1.0, "all methods": {"on_each_member's_sign": {"agree": 2, "disagree": 0}, "on_each_pair's_order": {"agree": 1, "disagree": 0}}, "DD-PBE0 against HSE06": {"on_each_member's_sign": {"agree": 2, "disagree": 0}, "on_each_pair's_order": {"agree": 1, "disagree": 0}, "mean_difference": 0.005, "mean_absolute_difference_as_percent_of_the_mean_size": 0.0, "mean_absolute_difference_in_changes_between_members_as_percent_of_their_mean_size": 0.0}, "r²SCAN against HSE06": {"on_each_member's_sign": {"agree": 2, "disagree": 0}, "on_each_pair's_order": {"agree": 1, "disagree": 0}, "mean_difference": -7.06, "mean_absolute_difference_as_percent_of_the_mean_size": 11.5, "mean_absolute_difference_in_changes_between_members_as_percent_of_their_mean_size": 10.5}, "PBEsol against HSE06": {"on_each_member's_sign": {"agree": 2, "disagree": 0}, "on_each_pair's_order": {"agree": 1, "disagree": 0}, "mean_difference": 6.09, "mean_absolute_difference_as_percent_of_the_mean_size": 11.2, "mean_absolute_difference_in_changes_between_members_as_percent_of_their_mean_size": 12.2}}}, {"quantity": "the principal hyperfine coupling of ¹¹⁹Sn, for the shell and along the axis where it's largest in HSE06, in MHz", "methods_and_checks": ["These are calculated by DFT in VASP, in HSE06, a dielectric-dependent PBE0, r²SCAN and PBEsol, all at HSE06's static structure, with no spin–orbit coupling. Even in the hybrids, a small isotropic part can be off by tens of per cent or more for that reason, as each record's tests on radicals show. Each cell has one k-point. For the same spin density a coupling goes as 1/S. Against measured couplings, HSE06's median error in size was 7% for nuclei other than transition-metal guests' own, which passed our check, and 39% for those, which missed it: d³ and d⁵ ions were too small, and the d⁷ and d⁸ ions of Co, Ni and Cu too large."], "members": [{"member": "N_O, S = 1", "HSE06": 186.0, "DD-PBE0": 183.0, "r²SCAN": 198.0, "PBEsol": 186.0}, {"member": "Zn_Sn, S = 1/2", "HSE06": 321.0, "DD-PBE0": 318.0, "r²SCAN": 364.0, "PBEsol": 301.0}], "agreement": {"margin": 1.0, "all methods": {"on_each_member's_sign": {"agree": 2, "disagree": 0}, "on_each_pair's_order": {"agree": 1, "disagree": 0}}, "DD-PBE0 against HSE06": {"on_each_member's_sign": {"agree": 2, "disagree": 0}, "on_each_pair's_order": {"agree": 1, "disagree": 0}, "mean_difference": -3.0, "mean_absolute_difference_as_percent_of_the_mean_size": 1.2, "mean_absolute_difference_in_changes_between_members_as_percent_of_their_mean_size": 0.0}, "r²SCAN against HSE06": {"on_each_member's_sign": {"agree": 2, "disagree": 0}, "on_each_pair's_order": {"agree": 1, "disagree": 0}, "mean_difference": 27.5, "mean_absolute_difference_as_percent_of_the_mean_size": 10.8, "mean_absolute_difference_in_changes_between_members_as_percent_of_their_mean_size": 23.0}, "PBEsol against HSE06": {"on_each_member's_sign": {"agree": 2, "disagree": 0}, "on_each_pair's_order": {"agree": 1, "disagree": 0}, "mean_difference": -10.0, "mean_absolute_difference_as_percent_of_the_mean_size": 3.9, "mean_absolute_difference_in_changes_between_members_as_percent_of_their_mean_size": 14.8}}}]}